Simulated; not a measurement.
{"film": "amorphous In–W oxide (In:W = 14:1)", "defect": "an oxygen vacancy", "series": "Oxygen vacancies in amorphous In–W oxide (In:W = 14:1), from site to site", "method": "Plane-wave PAW DFT in our DFT code, at the one k-point (¼, ¼, ¼) and at the film's own fixed lattice. r²SCAN found the structures, with the middle of a smooth cutoff at 330 eV in the searches and then at 540 eV. HSE06, DD-PBE0 and HISS are single points at those structures, at 510 eV. DD-PBE0 has 1/ε∞ = 0.24 of exact exchange, by the film's calculated ε∞, and HISS is a double range-separated hybrid. An even number of electrons was relaxed without spin, and then tested for a lower magnetic state in r²SCAN, but in the hybrids' single points only at saddles with a narrow gap, and where W has about a fifth or more of r²SCAN's highest filled level. \"HSE06, relaxed\" is no single point, but has each structure converged again in HSE06. At each charge DFT relaxed starting structures about the site, and for a full shell that stayed there a learned potential proposed more. The lowest form at the site was taken, which needn't be the lowest in the cell. Where hops were searched, it then settled, step by step, into any lower minimum that it reaches with its electrons kept, either over less than 0.2 eV or, if that minimum is no hop away, by a way no higher than its lowest hop. Values are for the settled form unless they say otherwise. No search was made for single electrons on one or two W ions, which r²SCAN may not hold. A vacancy lies at that O site of the perfect film which is left over when all O are matched to those by the least movement, so it can move while trapped electrons stay on some of the same metals. An ionised one often settles at another site, and its main level then includes that move. Annealing, which wasn't done, would let an ionised one find lower sites and the glass close up further about it, and so raise its levels. Where no other start held two electrons, some moved metals or an O by 1 to 3 Å to make room for them, and how fast such a form arises is unknown. A hop moves an O or H by over 1.5 Å to another site, or changes what an H is bonded to. It keeps any trapped electrons at every minimum and saddle on its way, and in r²SCAN has a barrier back of at least 0.15 eV. Its barrier is r²SCAN's highest saddle over the start, with no zero-point energy or correction for images. Where it has several, those within 0.1 eV of that one were tested too, and some lower ones, as where its prefactor is large. Its rate adds the waiting time over any of them that lengthens the wait by a quarter or more in some method. An untested one may still be the slowest. A rate is along that one way, and counts no time in any minimum but the start. A hop's end may fall further. A single hop may be undone, so these aren't the activation energies of diffusion. Climbing-image nudged elastic bands (NEBs) ran towards the likeliest neighbouring minima. A saddle was sought at each hump, and any that converged was relaxed down both sides, until saddles, or NEBs with no hump, joined the two ends, or a few rounds had run. The lowest hops found are given, with each sort of end in turn. Rates are from harmonic transition-state theory with quantum modes and no thermal expansion, times Skodje and Truhlar's tunnelling factor for a parabolic barrier. A prefactor is one saddle's rate divided by exp(−barrier/kT), so it includes the zero-point energy, which the barrier leaves out. Every method's rate has r²SCAN's prefactor, in which any other mode within 15 cm⁻¹ of zero counts as 15. The modes are the whole cell's, at the lower cutoff. Structures and charges are r²SCAN's. A metal counts as bonded to O and to H within 2.65 and 2.45 Å for In and 2.55 and 2.25 Å for W. A bond to O is broken or made if it passes that by 0.15 Å on both sides. Coordinates are in Å from the O, the vacant site, the H or the middle of two H.", "film's_making": "The film is modelled by 6 cubic and periodic cells of 156 atoms, with no surface and no hydrogen of their own. They're fully oxidised (In at +3, W at +6), so no cation dopes them, and they have no carriers. A learned potential cooled each from a melt, at 30 K/ps from 1,900 to 700 K, at no pressure. Its cations began mixed at random, and cells so small can't show whether they would separate. 1 more of this film's cells was dropped for beginning to crystallise. r²SCAN relaxed the cells to zero pressure, though a cube keeps a shear stress, mostly of 1 to 2 GPa, and aged them: it put a vacancy (neutral, and +2) or a proton at each O, or a hydride beside each metal atom, relaxed, undid that and relaxed again, and kept forms that were over 0.04 eV lower with no O–O or metal–metal bond. A wider search can still find lower ones. A sputtered or ALD film isn't made so, and its structure may differ.", "known_errors": "A random sample of defects was repeated, across some tens of amorphous oxides of In or Sn with various other cations. At the same structures, 55 r²SCAN barriers differed in VASP by 0.04 eV (root mean square; 5% of their mean). Against the RPA at the same structures, 227 barriers differed by 14% of their mean in r²SCAN, 8% in HSE06, 7% in DD-PBE0 and 18% in HISS (root mean squares). On average r²SCAN's were 7% lower, and HISS's 7% higher. The following tests are of the same methods in amorphous In–Ga–Zn oxides, and not in this film. At 34 sites r²SCAN's search was repeated with twice the effort and another seed. Of their 50 lowest barriers, 37 stayed within 0.05 eV. The rest moved by a median of 24%, and three several-fold, mostly as the defect began in another form. At the full cutoff and with opposite finite differences, 12 hops' r²SCAN prefactors moved by 0.08 of a decade (root mean square; 20%), but the harmonic approximation itself wasn't tested. Converged again in cells eight times as large, in r²SCAN at the lower cutoff, 61 barriers moved by 0.10 eV (root mean square; 12% of their mean), and most where the defect rearranges the film widely. Nine more had saddles whose filled level lay over r²SCAN's conduction edge or within 0.3 eV of it, and at least four of those ionised. Even with their electrons kept at the defect, the nine fell by 25% on average (17% in HSE06 at those structures), and two by over 75%. ", "lab_check": "Nothing that this method gives for defects in this film has been checked against measurements. Against six measured amorphous oxides with Sn or Mg, HSE06's gaps were on average 31% too narrow, and HISS's and DD-PBE0's 12 and 15% off (root mean squares). What follows is of the same method in oxides of In, Ga and Zn alone. We found no measured barrier or rate that is known to be this defect's, so these values are unchecked. Models of films' anneals and transistors' drift that were built on like calculations have missed their tests against measurements.", "cell": {"atoms": "In56 W4 O96", "side_Å": 12.8, "film's_density_g/cm³": 7.04}, "site": "cell 3, site 106 (In4), an O that was chosen at random, apart from its cell's others, but its defect then led to a lower form of the cell, in which it needn't be a typical one", "charges": [{"charge": "+2", "start": {"vacant_O_site_in_the_perfect_film,_which_isn't_the_chosen_one": {"its_metals_(and_how_many_O_each_has)": "In at 2.14 Å (6 O), In at 2.15 Å (5 O), In at 2.21 Å (5 O), In at 2.22 Å (6 O)", "Bader_charge_e": -1.29, "electron's_potential_energy_over_the_mean_at_O_eV": 0.16}}, "search": "19 relaxations at neighbouring places, 52 NEBs and 51 saddles", "hops": [{"hop": "the vacancy moves", "saddles_on_the_way": 2, "at_the_highest": "a rearrangement on the way", "film's_change": {"furthest_move": "O by 1.77 Å", "move_over_0.5_Å": "7 O and 4 In", "bonds_broken": "7 In–O", "bonds_made": "8 In–O and 1 W–O"}, "saddle": {"its_unstable_mode_moves_most": "O", "moving_O's_metals": "In at 2.02 Å (4 O), In at 2.18 Å (6 O), In at 2.58 Å (6 O)", "atoms_within_3.5_Å_of_the_moving_O_xyz": "O 0.00 0.00 0.00; In -0.47 0.48 1.90; In 1.96 0.35 -0.87; In -1.36 -2.14 0.52; O 0.75 2.08 -1.65; O -2.20 -1.31 -1.13; In -1.37 1.84 -1.72; O 0.52 -2.31 1.80; O -2.07 -0.87 2.17; O 2.45 1.90 0.65; O 1.38 0.28 2.92; O 2.64 -1.68 -1.09; O -0.69 0.54 -3.32", "imaginary_wavenumber_cm⁻¹": 66}, "end": {"metals_about_the_emptied_site": "In4"}, "end_over_the_start_eV": {"r²SCAN": 0.36, "HSE06": 0.42, "DD-PBE0": 0.41, "HISS": 0.49, "HSE06, relaxed": 0.42}, "barrier_eV": {"r²SCAN": 0.56, "HSE06": 0.66, "DD-PBE0": 0.65, "HISS": 0.8, "HSE06, relaxed": 0.67}, "barrier's_range_across_methods": {"eV": 0.23, "percent_of_their_mean": 35}, "zero-point_change_eV": -0.03, "other_saddles_that_slow_it": [{"over_r²SCAN's_highest_eV": {"r²SCAN": -0.04, "HSE06": -0.12, "DD-PBE0": -0.11, "HISS": -0.21}, "imaginary_wavenumber_cm⁻¹": 54, "zero-point_change_eV": 0.0, "prefactor_THz": {"100 °C": 1.2, "250 °C": 1.2, "400 °C": 1.2}}], "rates": {"100 °C": {"prefactor_THz": 5.0, "log10_of_the_rate_per_second": {"r²SCAN": 4.8, "HSE06": 3.7, "DD-PBE0": 3.8, "HISS": 1.9, "HSE06, relaxed": 3.6}, "range_in_decades": 2.8}, "250 °C": {"prefactor_THz": 4.3, "log10_of_the_rate_per_second": {"r²SCAN": 6.8, "HSE06": 6.2, "DD-PBE0": 6.2, "HISS": 4.9, "HSE06, relaxed": 6.1}, "range_in_decades": 1.9}, "400 °C": {"prefactor_THz": 4.0, "log10_of_the_rate_per_second": {"r²SCAN": 8.0, "HSE06": 7.5, "DD-PBE0": 7.5, "HISS": 6.6, "HSE06, relaxed": 7.4}, "range_in_decades": 1.4}}, "notes": ["Its rates count the other saddle given too, while the barrier and the prefactor beside them are those of r²SCAN's highest alone. A height over it is from single points at both saddles, as the search left them, with spin tested only at a narrow gap. Relaxed HSE06 takes HSE06's."]}, {"hop": "the vacancy moves", "saddles_on_the_way": 3, "film's_change": {"furthest_move": "O by 2.33 Å", "move_over_0.5_Å": "14 O and 5 In", "bonds_broken": "10 In–O", "bonds_made": "10 In–O and 1 W–O"}, "saddle": {"its_unstable_mode_moves_most": "O", "moving_O's_metals": "In at 1.99 Å (5 O), In at 2.04 Å (5 O)", "atoms_within_3.5_Å_of_the_moving_O_xyz": "O 0.00 0.00 0.00; In -0.86 0.17 -1.79; In 0.06 -1.22 1.64; O 2.30 -0.57 1.15; In 1.80 1.40 1.51; O -0.11 2.16 -1.84; O 0.14 0.61 2.79; O -2.75 -0.88 -1.03; In 2.96 -0.49 -0.86; O 0.54 2.97 1.25; O 0.75 -3.04 0.94; In -1.22 2.25 2.12; O 2.75 1.86 -0.39; O -1.99 -1.53 2.24; O 2.01 -1.99 -1.94", "imaginary_wavenumber_cm⁻¹": 88}, "end": {"metals_about_the_emptied_site": "In4"}, "end_over_the_start_eV": {"r²SCAN": 0.42, "HSE06": 0.51, "DD-PBE0": 0.51, "HISS": 0.67, "HSE06, relaxed": 0.48}, "barrier_eV": {"r²SCAN": 0.89, "HSE06": 0.87, "DD-PBE0": 0.88, "HISS": 0.9, "HSE06, relaxed": 0.86}, "barrier's_range_across_methods": {"eV": 0.04, "percent_of_their_mean": 4}, "zero-point_change_eV": -0.02, "rates": {"100 °C": {"prefactor_THz": 16.0, "log10_of_the_rate_per_second": {"r²SCAN": 1.2, "HSE06": 1.4, "DD-PBE0": 1.4, "HISS": 1.0, "HSE06, relaxed": 1.5}, "range_in_decades": 0.5}, "250 °C": {"prefactor_THz": 15.0, "log10_of_the_rate_per_second": {"r²SCAN": 4.6, "HSE06": 4.8, "DD-PBE0": 4.7, "HISS": 4.5, "HSE06, relaxed": 4.9}, "range_in_decades": 0.4}, "400 °C": {"prefactor_THz": 15.0, "log10_of_the_rate_per_second": {"r²SCAN": 6.5, "HSE06": 6.6, "DD-PBE0": 6.6, "HISS": 6.4, "HSE06, relaxed": 6.7}, "range_in_decades": 0.3}}}, {"hop": "the vacancy moves", "saddles_on_the_way": 2, "film's_change": {"furthest_move": "O by 2.76 Å", "move_over_0.5_Å": "10 O and 5 In", "bonds_broken": "8 In–O", "bonds_made": "5 In–O and 1 W–O"}, "saddle": {"its_unstable_mode_moves_most": "O", "moving_O's_metals": "In at 2.02 Å (5 O), In at 2.03 Å (5 O), In at 2.11 Å (5 O)", "atoms_within_3.5_Å_of_the_moving_O_xyz": "O 0.00 0.00 0.00; In -1.11 1.57 0.63; In 0.28 -1.99 -0.29; In 1.95 0.79 0.08; O 0.85 2.45 0.55; O 2.38 -1.26 -0.24; O -2.83 0.16 0.83; O -0.95 -2.49 1.27; O 0.67 -1.80 -2.39; O -0.01 1.29 -2.93; In -0.74 -0.62 -3.29; O -1.12 1.89 2.67", "imaginary_wavenumber_cm⁻¹": 78}, "end": {"metals_about_the_emptied_site": "In4"}, "end_over_the_start_eV": {"r²SCAN": 0.3, "HSE06": 0.33, "DD-PBE0": 0.33, "HISS": 0.45, "HSE06, relaxed": 0.29}, "barrier_eV": {"r²SCAN": 0.93, "HSE06": 0.96, "DD-PBE0": 0.95, "HISS": 1.07, "HSE06, relaxed": 0.94}, "barrier's_range_across_methods": {"eV": 0.14, "percent_of_their_mean": 14}, "zero-point_change_eV": -0.05, "rates": {"100 °C": {"prefactor_THz": 200.0, "log10_of_the_rate_per_second": {"r²SCAN": 1.8, "HSE06": 1.3, "DD-PBE0": 1.4, "HISS": -0.1, "HSE06, relaxed": 1.6}, "range_in_decades": 1.9}, "250 °C": {"prefactor_THz": 180.0, "log10_of_the_rate_per_second": {"r²SCAN": 5.3, "HSE06": 5.0, "DD-PBE0": 5.1, "HISS": 4.0, "HSE06, relaxed": 5.2}, "range_in_decades": 1.4}, "400 °C": {"prefactor_THz": 170.0, "log10_of_the_rate_per_second": {"r²SCAN": 7.3, "HSE06": 7.0, "DD-PBE0": 7.1, "HISS": 6.2, "HSE06, relaxed": 7.2}, "range_in_decades": 1.1}}}]}, {"charge": "0", "start": {"vacant_O_site_in_the_perfect_film": {"its_metals_(and_how_many_O_each_has)": "In at 2.12 Å (6 O), In at 2.13 Å (5 O), In at 2.17 Å (6 O), In at 2.29 Å (5 O)", "Bader_charge_e": -1.3, "electron's_potential_energy_over_the_mean_at_O_eV": 0.08}, "trapped_electrons": {"of_the_highest_filled_level": "In with 5 O has 13% (and gains 0.45 e), In with 4 O has 8% (and gains 0.31 e)", "closest_of_those_metals": "In–In at 3.04 Å, against 3.21 in the perfect film"}}, "search": "12 relaxations at neighbouring places, 9 NEBs and 10 saddles", "ionising": "It can give electrons to the conduction band. In r²SCAN the lowest such way found has its top 0.07 eV over the start. That is only an upper bound, and has no rate, since the band lies well over its true edge at this k-point. That way is lower than any hop that was found at this charge, so in r²SCAN it would probably ionise first.", "hops": [{"hop": "the vacancy moves", "saddles_on_the_way": 2, "film's_change": {"furthest_move": "O by 2.92 Å", "move_over_0.5_Å": "7 O and 3 In", "bonds_broken": "12 In–O", "bonds_made": "12 In–O"}, "saddle": {"its_unstable_mode_moves_most": "O", "moving_O's_metals": "In at 2.07 Å (6 O), In at 2.27 Å (6 O)", "atoms_within_3.5_Å_of_the_moving_O_xyz": "O 0.00 0.00 0.00; In -1.88 -0.77 0.37; In 2.15 -0.71 -0.09; O 2.25 1.47 0.19; O 0.57 0.64 -2.61; In 0.79 2.58 -0.61; In -0.04 -1.49 -2.37; O -1.97 -0.67 -1.91; In 1.48 1.27 2.27; O -0.06 2.73 1.36; In -1.46 1.32 -2.41; O 2.28 -0.68 2.02; In 0.03 -3.12 0.48; O -2.52 0.19 2.19; O -0.92 -2.32 2.27", "imaginary_wavenumber_cm⁻¹": 120}, "end": {"trapped_electrons": {"of_the_highest_filled_level": "In with 3 O has 20% (and gains 0.80 e), In with 4 O has 7% (and gains 0.29 e)", "closest_of_those_metals": "In–In at 3.11 Å, against 3.61 in the perfect film"}, "metals_about_the_emptied_site": "In4"}, "end_over_the_start_eV": {"r²SCAN": 0.3, "HSE06": 0.09, "DD-PBE0": 0.08, "HISS": -0.23, "HSE06, relaxed": 0.11}, "barrier_eV": {"r²SCAN": 1.91, "HSE06": 2.01, "DD-PBE0": 1.98, "HISS": 2.18, "HSE06, relaxed": 1.99}, "barrier's_range_across_methods": {"eV": 0.27, "percent_of_their_mean": 13}, "zero-point_change_eV": -0.07, "rates": {"100 °C": {"prefactor_THz": 2400.0, "log10_of_the_rate_per_second": {"DD-PBE0": -11.3, "HISS": -14.1, "HSE06, relaxed": -11.4}, "range_in_decades": 2.7}, "250 °C": {"prefactor_THz": 2000.0, "log10_of_the_rate_per_second": {"DD-PBE0": -3.7, "HISS": -5.7, "HSE06, relaxed": -3.8}, "range_in_decades": 2.0}, "400 °C": {"prefactor_THz": 1900.0, "log10_of_the_rate_per_second": {"DD-PBE0": 0.5, "HISS": -1.0, "HSE06, relaxed": 0.4}, "range_in_decades": 1.5}}, "notes": ["At the saddle, in r²SCAN, the highest filled level lies over the conduction edge or within 0.3 eV of it, so in a larger cell the band may take its electrons.", "Its prefactor is unusually large, as the modes are much softer at the saddle. The harmonic rate may be too high, or another of its saddles may limit it."]}], "notes": ["The search went on past any minimum in which its electrons stayed on the same two metals, or in the same lone pair of a Sn, Sb or Ge, and counted that as its own site.", "At the start, in r²SCAN and HSE06, the highest filled level lies over the conduction edge or within 0.3 eV of it, so in a larger cell the band may take its electrons."]}], "note_on_the_runs": "A run of rough relaxations has up to four, with the time of all and the steps of the longest.", "run_times": ["rough r²SCAN relaxations of a search, in our DFT code, 19 runs (155 atoms): 159 to 2,089 s each on 4 vCPUs (AMD EPYC, Intel Xeon).", "rough r²SCAN bands, with their saddles and descents, in our DFT code, 164 runs (155 atoms): 160 to 7,674 s each on 4 vCPUs (AMD EPYC, Intel Xeon).", "r²SCAN saddle search and single point, in our DFT code, 5 runs (155 atoms): 262 to 818 s each on 8 vCPUs (AMD EPYC, Intel Xeon).", "single points in HSE06, DD-PBE0, HISS, with the search for lower states, in our DFT code, 8 runs (155 atoms): 45 to 128 s each on one H100.", "HSE06 saddle search and single point, in our DFT code, 4 runs (155 atoms): 31 to 43 s each on one H100.", "r²SCAN relaxation and single point, in our DFT code, 4 runs (155 atoms): 242 to 623 s each on 8 vCPUs (AMD EPYC, Intel Xeon).", "HSE06 relaxation and single point, in our DFT code, 4 runs (155 atoms): 24 to 35 s each on one H100.", "the whole cell's rough r²SCAN force constants, by finite differences, in our DFT code, 7 runs (155 atoms): 156 to 191 s each on one H100.", "single points in r²SCAN, HSE06, DD-PBE0, HISS, with the search for lower states, in our DFT code, 2 runs (155 atoms): 49 to 50 s each on one H100."]}